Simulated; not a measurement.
{"property": "binding of a point defect to a dislocation", "host": "Mo", "host_structure": "bcc", "dislocation": "1/2⟨111⟩ edge dislocation", "burgers_vector": "1/2⟨111⟩, 2.71 Å long", "line": "⟨112⟩", "glide_plane": "{110}", "defect": "Ru in place of Mo", "series": ["Substitutes for Mo, and its vacancy, at the 1/2⟨111⟩ edge dislocation in Mo, by defect", "Ru in place of Mo at the dislocations of Mo, by dislocation", "Substitutional Ru at the 1/2⟨111⟩ edge dislocation in bcc elements, by host"], "definition": "The defect's energy in the perfect crystal less that at its best place found at the core, each over the same cell without it, so that a positive value means attraction. The defect is defined by the atoms added and removed, and may take any shape.", "cell": "A periodic cell of 609 atoms, 7.7 Å long along the line, has two straight dislocations of opposite sign. Each lies 24 Å from the nearest other, and the cell was strained to cancel its mean normal stresses across the line, which leaves shear stresses of up to 0.1 GPa. One dislocation takes the defect.", "method": "Plane-wave PAW DFT in our DFT code, at 0 K, with no vibrations or spin–orbit coupling. Every run has a cutoff of 330 eV (the middle of its fade, and below the program's default for many elements) and Gaussian smearing of 0.25 eV. PBEsol relaxed the structures, at its own lattice. The values in r²SCAN and RPBE are single points on those, scaled to each one's own volume. Each supercell's energy follows our DFT code's search for lower electronic states, magnetic ones included. The reference is a perfect supercell of 216 atoms with the same length along the line. Forces are under 0.02 eV/Å, with the atoms over 11 Å across the line from the defect held, on a 1×1×2 k-mesh that is shifted by a quarter step. Half-shifted meshes of 2×2×8 and 3×3×8 in the two cells, run from the same moments with no new search, change PBEsol's binding by +0.01 eV, which is added to each method's value. They also decide between places within 0.08 eV.", "search": "At the core the learned potential PET-MAD made 48 relaxations, from unlike sites and from random leaps. DFT relaxed 6 structures: the lowest of those and some sites picked for their strain or bonding. The perfect crystal was searched likewise, with 1 in DFT.", "known_errors": "This kind of calculation narrowly missed its check against measurements. r²SCAN gave 9 of 13 bindings within a factor of 1.5 (median error 18%), while H in Al, N in Fe, O in Ta and Ag in Al were 36 to 70% too weak. Differences between like cases had 13 of 16 signs right, but a median error of 53%, where 50% was allowed. That covers only the hosts Al, Fe, Ni, Cu, Ag, Ta and W. In a test with embedded-atom potentials, this cell bound a vacancy 6% more strongly in W and 2% more strongly in Fe than a cell over twice as wide. In 5 DFT repeats, a line at least half as long again changed the binding by 0.015 eV (3%) on average. In 11 random cases, a search twice as wide and from another seed changed none by over 0.03 eV (3%). On nine bindings in Al, Cu, Mo and W, eight of them in smaller cells, r²SCAN in VASP differed by 0.012 eV (2%) on average, and by at most 0.035 eV (9%). On 27 in Al, Nb and Ta it differed by 0.029 eV (4%) on average, and most for Fe, whose moments differed too: by 0.12 eV (14%) in Ta, and by 0.23 eV in Nb, where our DFT code found no binding. In 58 tests of r²SCAN, PBEsol and RPBE on small cells, these settings gave forces within 0.5% of those at 600 eV with the default cores.", "binding_energy_eV": {"PBEsol": 0.9, "r²SCAN": 0.95, "RPBE": 0.86}, "agreement": "All find attraction. They span 0.09 eV, or 10% of their mean size.", "by_place": {"about": "PBEsol's binding at each unlike place that it relaxed, on the relaxations' mesh, plus the finer meshes' change of the best place's binding. So the other rows can be 0.1 eV off.", "columns": ["x from the core's middle (Å)", "y", "the clean site's volume (% over the crystal's)", "nearest atoms", "binding (eV)"], "rows": [[-0.2, -0.7, -3.3, "12 Mo at 2.45–3.00 Å", 0.9], [0.7, -0.7, -3.4, "12 Mo at 2.45–3.01 Å", 0.86], [-1.9, -0.6, -2.7, "11 Mo at 2.44–2.99 Å", 0.7], [0.3, 1.8, 15.5, "10 Mo at 2.59–3.21 Å", 0.36], [-0.2, -2.9, -4.9, "14 Mo at 2.60–3.10 Å", 0.24], [-4.7, -13.9, 0.0, "14 Mo at 2.71–3.11 Å", -0.01, "between the dislocations"]]}, "structures_in_PBEsol": {"about": "Of the main states. Atoms are given in Å from the guest, with z along the line, and at the core y normal to {110}. The crystal's nearest neighbours are 2.71 Å apart. A Löwdin charge depends on its basis, and suits only a comparison of the two places.", "clean_core": {"atoms_unlike_the_crystal's_by_common_neighbour_analysis_in_7.67_ang_of_line": {"other": 12}}, "at_the_core": {"ang_from_the_core's_middle": 0.7, "side": "the extra half-plane's (compressed)", "clean_site's_Voronoi_volume_percent_over_the_crystal's": -3.3, "nearest_atoms": "12 Mo at 2.45–3.00 Å", "ang_off_its_site": 0.08, "host_atoms_that_moved_over_0.3_bonds": 0, "Lowdin_charge_e": 0.12, "moment_added_to_the_cell_muB": 0.0, "atoms": ["Ru 0.00 0.00 0.00", "Mo 2.44 0.20 0.08", "Mo -2.45 0.22 -0.07", "Mo -0.87 -2.14 1.28", "Mo 0.86 -2.15 -1.28", "Mo 0.81 0.08 2.62", "Mo -0.81 0.09 -2.62", "Mo 0.61 2.39 1.29", "Mo -0.65 2.39 -1.28", "Mo 1.62 0.12 -2.45", "Mo -1.62 0.13 2.45", "Mo -1.72 -2.09 -1.28", "Mo 1.71 -2.10 1.28", "Mo 2.70 2.50 -1.22", "Mo -2.73 2.52 1.23"]}, "in_the_perfect_crystal": {"nearest_atoms": "14 Mo at 2.73–3.10 Å", "ang_off_its_site": 0.0, "host_atoms_that_moved_over_0.3_bonds": 0, "Lowdin_charge_e": 0.14, "moment_added_to_the_cell_muB": 0.0, "atoms": ["Ru 0.00 0.00 0.00", "Mo 2.73 0.00 0.00", "Mo -2.73 0.00 0.00", "Mo 0.91 -2.23 -1.29", "Mo -0.91 2.23 1.29", "Mo -0.91 -2.23 1.29", "Mo 0.91 0.00 2.58", "Mo 0.91 2.23 -1.29", "Mo -0.91 0.00 -2.58", "Mo -1.79 0.00 2.52", "Mo 1.79 0.00 -2.52", "Mo 1.78 -2.19 1.26", "Mo 1.79 2.19 1.26", "Mo -1.79 2.19 -1.27", "Mo -1.79 -2.19 -1.27"]}}, "run_times": ["PBEsol relaxation of the host alone in the dipole's cell, with a search for lower electronic states, in our DFT code (609 atoms): 185 s on one H200.", "a search of a defect's sites and shapes, with the learned potential PET-MAD, 2 runs (216 to 609 atoms): 75 to 126 s each on 16 vCPUs (AMD EPYC).", "PBEsol relaxation of the defect in the dipole's cell, with a search for lower electronic states, in our DFT code, 5 runs (609 atoms): 165 to 170 s each on one H200.", "PBEsol relaxation of the defect in the dipole's cell, with a search for lower electronic states, in our DFT code (609 atoms): 164 s on one H100.", "PBEsol single point of the host alone in the dipole's cell, on a finer mesh, in our DFT code (609 atoms): 98 s on one H100.", "PBEsol single point of the defect in the dipole's cell, on a finer mesh, in our DFT code, 2 runs (609 atoms): 78 to 82 s each on one H200.", "r²SCAN single point of the defect in the dipole's cell, with a search for lower electronic states, in our DFT code (609 atoms): 348 s on one H200.", "r²SCAN single point of the host alone in the dipole's cell, with a search for lower electronic states, in our DFT code (609 atoms): 339 s on one H100.", "RPBE single point of the defect in the dipole's cell, with a search for lower electronic states, in our DFT code (609 atoms): 146 s on one H200.", "RPBE single point of the host alone in the dipole's cell, with a search for lower electronic states, in our DFT code (609 atoms): 151 s on one H200.", "PBEsol relaxation of the host alone in the perfect supercell, with a search for lower electronic states, in our DFT code (216 atoms): 730 s on 16 vCPUs (AMD EPYC).", "PBEsol relaxation of the defect in the perfect supercell, with a search for lower electronic states, in our DFT code (216 atoms): 736 s on 16 vCPUs (AMD EPYC).", "PBEsol single point of the host alone in the perfect supercell, on a finer mesh, in our DFT code (216 atoms): 25 s on one H200.", "PBEsol single point of the defect in the perfect supercell, on a finer mesh, in our DFT code (216 atoms): 30 s on one H200.", "r²SCAN single point of the defect in the perfect supercell, with a search for lower electronic states, in our DFT code (216 atoms): 1,529 s on 16 vCPUs (AMD EPYC).", "r²SCAN single point of the host alone in the perfect supercell, with a search for lower electronic states, in our DFT code (216 atoms): 1,361 s on 16 vCPUs (AMD EPYC).", "RPBE single point of the defect in the perfect supercell, with a search for lower electronic states, in our DFT code (216 atoms): 742 s on 16 vCPUs (AMD EPYC).", "RPBE single point of the host alone in the perfect supercell, with a search for lower electronic states, in our DFT code (216 atoms): 723 s on 16 vCPUs (AMD EPYC)."]}